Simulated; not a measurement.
{"formula": "Sr3Lu4O9", "space_group": "R3", "property": "surface energy and band edges", "of": {"face": "(0 1 -1 2)", "terminations": ["O, with Sr at 0.19 Å, LuO at 0.86 Å and O at 1.35 Å beneath it as cut", "O, with Sr at 0.19 Å and O at 0.60 Å beneath it as cut"]}, "method": {"name": "r²SCAN on a slab", "program": "dft"}, "notes": ["The cut breaks 9.6 Sr–O (2.49 to 2.89 Å) and 5.7 Lu–O (2.16 to 2.18 Å) bonds per nm², for the two new faces together.", "The slab's two sides differ, so its energy and stress are their means, and any pair of numbers is in the order of the terminations.", "The slab is bare and stoichiometric. A learned potential (PET-OMat) chose its cut.", "The remaining notes are on the crystal's structure and ground state.", "The gap in r²SCAN is typically 20 to 30% too narrow, by our tests."], "caution": "Some of these results are doubtful; see the notes after them.", "values": {"mean_surface_energy_J_per_m2": null, "ionisation_energy_eV": null, "electron_affinity_eV": null}, "structure": {"cell": {"a": 5.862, "c": 24.71}, "sites": [["Sr", "3a", 0, 0, 0], ["Sr", "3a", 0, 0, 0.1704], ["Sr", "3a", 0, 0, 0.568], ["Lu", "3a", 0, 0, 0.3047], ["Lu", "3a", 0, 0, 0.4296], ["Lu", "3a", 0, 0, 0.743], ["Lu", "3a", 0, 0, 0.8685], ["O", "9b", 0.0218, 0.6133, 0.0351], ["O", "9b", 0.0821, 0.3449, 0.4775], ["O", "9b", 0.0875, 0.7491, 0.9188]], "relaxed_in": "r²SCAN", "starting_structure": "a guess, made by putting other elements into another crystal's structure, and relaxing or resizing it with learned potentials", "slab": {"atoms": 80, "thickness_A": 23.5, "surface_cell": {"a": 5.86, "b": 8.9, "gamma": 90.0}}}, "ground_state": {"method": "r²SCAN", "program": "dft", "energy_above_hull_meV_per_atom": 53, "magnetic_order": "none"}, "notes_on_the_results": {"notes": ["As cut, the slab has an electric field inside, from a polar cut or from charge that passes between its sides, and it wasn't relaxed. Another termination of this face needn't have one. Such a field tilts a slab's levels, and makes its energy depend on its thickness. So its figures are unreliable, and none is given as a value."], "on_the_method": {"known_error": "None applies, since it gives no value."}}, "run_times": {"this_property": ["The learned potential PET-OMat, first guess at the structure, which DFT may not use (16 atoms): 7 s on 4 vCPUs (AMD EPYC).", "The learned potential PET-OMat, screening and relaxations of candidate slabs, 6 runs (at most 128 atoms): from 1.8 min (1 face) to 12 min (15 faces) on 16 vCPUs (AMD EPYC), summing to 28 min.", "r²SCAN single point, 26 runs: from 22 s (48 atoms, 16 k-points, cell with vacuum) to 15 min (128 atoms, 30 k-points, cell with vacuum) on 16 vCPUs, summing to 1.7 h.", "r²SCAN single point, 7 runs (16 atoms): from 25 s (48 k-points) to 68 s (135 k-points) on 4 vCPUs (AMD EPYC), summing to 4.2 min.", "r²SCAN relaxation in a fixed cell, 3 runs (cell with vacuum): from 41 s (48 atoms, 6 k-points, 7 steps) to 4.9 min (80 atoms, 28 k-points, 4 steps) on 16 vCPUs (AMD EPYC), summing to 10 min.", "r²SCAN single point with band energies (80 atoms, 60 k-points, bands at 22 k-points, cell with vacuum): 9.8 min on 16 vCPUs (AMD EPYC).", "r²SCAN single point with band energies, 2 runs (16 atoms, bands at 1 k-point): 10 s (25 k-points) and 11 s (32 k-points) on 4 vCPUs (AMD EPYC).", "HSE06 single point, 2 runs: 17 s (16 atoms, 25 k-points) and 3.2 min (48 atoms, 8 k-points, cell with vacuum) on 16 vCPUs (AMD EPYC).", "Together these used 41 vCPU-hours.", "These runs were for 10 cuts of its faces together."]}}